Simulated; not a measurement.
{"formula": "PuP2S6", "space_group": "P4_2/m", "property": "effective masses", "method": {"name": "r²SCAN+rVV10 without spin–orbit coupling or phonons, as the bare bands' conductivity masses, averaged over each edge's carriers at 300 K", "program": "The DFT code and BoltzTraP2 26.3.1"}, "notes": ["A carrier's mass is the harmonic mean over directions.", "The distance to the next band is the least at one k-point, among the states within 0.1 eV of the edge.", "The masses are averaged over magnetic domains.", "The moments are held in their order, which a real crystal may have lost at 300 K. Another order, even of nearly the same energy, can halve or double a heavy mass.", "Values are capped at 50 mₑ. A heavier mass is only rough, and the interpolation's noise can make it far too light.", "In reality an actinide's 5f bands are much changed by spin–orbit coupling and by correlation, which are left out, so the figures for any edge that is made of them are only a rough guide.", "The remaining notes are on the crystal's structure and ground state.", "A partly filled 5f shell has several states in r²SCAN, and a calculation can end in one that is up to 0.1 eV per atom above the lowest, with another gap and another ranking of the magnetic orders.", "r²SCAN puts the filled 5f levels of plutonium too high and the empty ones too low, so the real gap may be much wider than r²SCAN's.", "r²SCAN+rVV10 can choose the wrong magnetic order, or give one to a crystal that really has none."], "caution": "Some of these results are doubtful; see the notes after them.", "structure": {"cell": {"a": 6.832, "c": 9.743}, "sites": [["Pu", "2e", 0, 0, 0.25], ["P", "4j", 0.0602, 0.3476, 0], ["S", "4j", 0.1808, 0.8276, 0], ["S", "8k", 0.2186, 0.3177, 0.1725]], "relaxed_in": "r²SCAN+rVV10", "starting_structure": "a guess, made by putting other elements into another crystal's structure, and relaxing or resizing it with learned potentials"}, "values": {"electron_mass_mₑ": 21, "electron_masses_by_direction_mₑ": {"in the ab plane": 14, "along c": "over 50"}, "electron_density_of_states_mass_mₑ": 9.5, "effective_density_of_conduction_states_at_300_K_per_cm3": 7.4e+20, "distance_to_the_next_conduction_band_of_its_spin_eV": 0.01, "hole_mass_mₑ": 3.6, "hole_masses_by_direction_mₑ": {"in the ab plane": 3.2, "along c": 4.9}, "hole_density_of_states_mass_mₑ": 3.2, "effective_density_of_valence_states_at_300_K_per_cm3": 1.5e+20, "distance_to_the_next_valence_band_of_its_spin_eV": 0.0}, "ground_state": {"method": "r²SCAN+rVV10", "program": "dft", "energy_above_hull_meV_per_atom": 0, "magnetic_order": "antiferromagnetic"}, "notes_on_the_results": {"notes": ["Electrons: 14.3 mₑ in the ab plane and 170 along c, with a harmonic mean of 20.6. Their density-of-states mass, with all bands and valleys, is 9.52 mₑ. At the edge's own wavevector, the next band of its spin lies 0.12 eV higher. Among the states within 0.1 eV of the edge, that vertical distance falls to about 0.01 eV.", "HSE06 puts a band edge in another valley, so the masses may differ from these.", "The gap of these bands, 0.67 eV, is well under HSE06's, 1.32, so their edges may be other states than the real ones, or have other shapes.", "The magnetic cell is twice as large as the crystal's primitive cell. That folds the bands, so the next band can be the same one, brought from another wavevector.", "The remaining notes are on the crystal's structure and ground state.", "The ground state's moments on plutonium are the spins alone, without the orbital moments that spin–orbit coupling brings. The real moments on plutonium, and their order, may be quite different, or they may vanish.", "In its magnetic order, a distortion strains the crystal by up to 1.5% and shifts atoms by up to 0.04 Å, which is averaged out in the structure that is given."], "on_the_method": {"known_error": "We have no test on magnets or on bands as narrow as its electrons' and holes', whose masses depend strongly on the functional, and whose real carriers often hop as small polarons."}}, "run_times": {"this_property": ["r²SCAN+rVV10 single point with band energies, 8 runs (36 atoms, 64 k-points, spin-polarised): from 70 s (bands at 1 k-point) to 7.5 min (bands at 160 k-points) on 16 vCPUs, summing to 31 min.", "BoltzTraP2, band interpolation and Boltzmann transport (36 atoms, 28 bands, 282 irreducible k-points): 8 s on 4 vCPUs (AMD EPYC).", "Together these used 8.3 vCPU-hours."]}}